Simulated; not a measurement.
{"formula": "La4Ni3Al16", "space_group": "P4/mmm", "property": "Bader charges", "method": {"name": "r²SCAN, with Bader's analysis of the density", "program": "our DFT code", "known_error": "In our tests on over 100 crystals, our DFT code's and VASP's mean charges of an element differed by 0.01 e in the median, and by about 0.3 e at most, in perchlorates, where our DFT code's match a calculation with all the electrons."}, "notes": ["Sites are numbered by element in the order of the structure's list, and are given only where an element's atoms differ by 0.05 e or more.", "A Bader charge is not an oxidation state: in a salt it's usually smaller, and in an alloy it also counts how the atoms share the space.", "Our own script averages the atoms' charges, and gives any maximum of the density on a bond between two like atoms of a non-metal or metalloid to those atoms.", "Electrons between the atoms, as in an electride, count as an atom's unless the density has a maximum there."], "values": {"mean_charges_e": {"La": 0.98, "Ni": -2.48, "Al": 0.22}, "charges_of_unlike_sites_e": {"Ni1": -2.17, "Ni2": -2.63, "Al1": -0.1, "Al2": -0.29, "Al3": 0.03, "Al4": 0.52}, "mean_basin_volumes_Å3": {"La": 21.8, "Ni": 25.6, "Al": 17.1}}, "structure": {"cell": {"a": 6.191, "c": 11.399}, "sites": [["La", "4i", 0, 0.5, 0.1933], ["Ni", "1a", 0, 0, 0], ["Ni", "2e", 0, 0.5, 0.5], ["Al", "2g", 0, 0, 0.2248], ["Al", "2h", 0.5, 0.5, 0.1992], ["Al", "4j", 0.2805, 0.2805, 0], ["Al", "8r", 0.2527, 0.2527, 0.3858]], "relaxed_in": "r²SCAN", "starting_structure": "a guess, made by putting other elements into a known structure and scaling its cell"}, "ground_state": {"method": "r²SCAN", "program": "our DFT code", "energy_above_hull_meV_per_atom": 114, "magnetic_order": "none"}, "run_times": {"this_property": ["Our DFT code, r²SCAN single point with Bader charges (23 atoms, 192 k-points): 25 s on 16 vCPUs (AMD EPYC)."]}}